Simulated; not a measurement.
{"material": "Fm-3m CdO(100) on Pnma SrIn₂O₄(001)", "family": "junctions of semiconductors and insulators", "design": {"substrate": "SrIn2O4", "film": "CdO", "fit": 1}, "method": "One abrupt interface between two stoichiometric slabs in vacuum, at 0 K, with the film strained to the substrate. Indices are on the axes of each space group's standard setting. Each crystal was relaxed beforehand in r²SCAN+rVV10 in VASP. The learned potential PET-MAD ranked its faces and endings, and with D3 chose the arrangement, and but for magnetic metals and some other magnets set the film's thinning and inner displacements and each slab's far face, which DFT holds as they are. r²SCAN+rVV10 in our DFT code (PAW, 480 eV, dipole correction) relaxed up to 6 Å on each side of the interface, and the same atoms of each slab alone, for up to three pairs of endings. The values are those of the pair with the highest work of separation less the cost of its two cuts, which is the potential's less what the bare slabs gain in DFT. Band edges are those of the unstrained bulk crystals in HSE06, plus any spin–orbit shift from r²SCAN in VASP, lined up by the atoms' potentials in each slab's middle, and followed to the interface along any field there.", "check_against_measurements": {"summary": "The valence offsets were compared with published measurements on 103 pairs, whatever face was measured, and the conduction offsets on 40, many of them derived from measured gaps. They were 0.91 and 0.93 eV off (root mean square). Half of the valence offsets were within 0.38 eV, but 19 missed by over 1 eV, and the worst by 3.9 eV. Sorted afterwards, those with a face that is said to be made neutral by a partly filled plane, or with a warning of a field, did no better than predicting no change, and those with a gap of over 6 eV were about 1.2 eV off. The work and the dipole are unchecked. About a fifth of the library was added after this comparison: most of its magnets, ordered alloys and semimetals, every crystal of over 24 atoms, and those with Pr, Nd or a noble gas.", "properties": {"valence offset": {"bar": "missed, with a mean error in a change of 0.92 eV, against a bar of 0.35 and 1.76 for predicting no change", "least_change_taken_as_resolved": "0.95 eV"}, "conduction offset": {"bar": "missed, with a mean error in a change of 0.70 eV, against a bar of 0.35 and 1.42 for predicting no change", "least_change_taken_as_resolved": "0.95 eV"}}}, "known_limit": "Our DFT code often warns that a k-mesh, which is shifted off Γ, lacks the crystal's symmetry. For 107 bulk crystals with that warning, the HSE06 gaps were within 0.1 eV of VASP's. Its effect on the slabs is untested.", "warnings": ["Only those faces of SrIn₂O₄ that have small cells were tried, so it may have one of lower energy.", "Nothing tests how far the two crystals would react in time, or whether this interface could be grown. Other faces, endings or oxygen contents can give very different values."], "caution": "Some of these results are doubtful; see the notes after them.", "substrate": {"formula": "SrIn2O4", "space_group": "Pnma", "lattice_lengths_A": [9.829, 3.275, 11.516], "face": "(001)", "cells_in_the_ending": 1, "outer_planes_before_relaxing": "O, SrO at 0.7 Å, In₂ at 1.3 Å, O at 1.6 Å", "on_the_relaxed_bare_face": "each element's outermost atom lies at a depth of 0.0 Å for O, 0.7 Å for Sr and 1.0 Å for In", "hse06_gap_eV": 3.49, "r2scan_rvv10_gap_without_spin_orbit_coupling_eV": 2.58, "spin_orbit_coupling_included": true, "bare_ionisation_energy_eV": 6.8, "bare_electron_affinity_eV": 3.31}, "film": {"formula": "CdO", "space_group": "Fm-3m", "lattice_lengths_A": [4.706, 4.706, 4.706], "face": "(100)", "cells_in_the_ending": 1, "outer_planes_before_relaxing": "CdO, CdO at 2.4 Å", "on_the_relaxed_bare_face": "each element's outermost atom lies at a depth of 0.0 Å for O and 0.0 Å for Cd", "note": "The lattice lengths are the unstrained crystal's, and the bare levels the strained film's.", "hse06_gap_eV": 0.88, "r2scan_rvv10_gap_without_spin_orbit_coupling_eV": 0.06, "spin_orbit_coupling_included": true, "bare_ionisation_energy_eV": 5.72, "bare_electron_affinity_eV": 4.84}, "fit": "3 cells of CdO(100) on 1 of SrIn₂O₄(001), with [011] along [010], in 32.2 Å² and 116 atoms; the film is strained by −1.5% and −1.6% in the plane and +1.9% along its normal", "values": {"valence_offset_eV": 0.44, "conduction_offset_eV": -2.17, "work_of_separation_J_per_m2": 1.44, "shortest_distance_across_A": 2.23, "interface_dipole_eV": -0.64, "alignment": "straddling (type I), with the lower conduction edge in CdO and the higher valence edge in CdO"}, "standard_errors": {}, "definitions": {"valence_offset_eV": "The film's valence edge less the substrate's.", "conduction_offset_eV": "The film's conduction edge less the substrate's.", "work_of_separation_J_per_m2": "The energy to part the interface into two relaxed slabs, with the film still strained.", "shortest_distance_across_A": "The shortest distance between an atom of the substrate and one of the film.", "interface_dipole_eV": "How far joining raises the film's levels against the substrate's, from where a common vacuum level puts them."}, "search": ["the learned potential PET-MAD, with D3's dispersion, relaxed 32 placings, and has a work of separation of 1.44 J/m² for this one", "SrIn₂O₄ ends, before relaxing and in one cell of its face, in O, SrO at 0.7 Å, In₂ at 1.3 Å, O at 1.6 Å", "CdO ends, before relaxing and in one cell of its face, in CdO, CdO at 2.4 Å"], "other_endings": [], "bonding": "shortest distance across 2.23 Å (Cd–O, the film's atom first); contacts within 1.17 times their covalent radii and 0.7 Å of both atoms' shortest: Cd–O 6.2 per nm² at 2.23–2.36 Å, O–In 3.1 per nm² at 2.28 Å, O–Sr 3.1 per nm² at 2.57 Å", "structure": {"cell_A": [[3.275, 0.0, 0.0], [0.0, 9.829, 0.0], [0.0, 0.0, 60.48]], "symbols": "O O Sr In In O O O O In In Sr O O O O Sr In In O O O O In In Sr O O O O Sr In In O O O O In In Sr O O O O Sr In In O O O O In In Sr O O Cd O Cd O Cd O Cd O Cd O Cd O Cd O Cd O Cd O Cd O Cd O Cd O Cd O Cd O Cd O Cd O Cd O Cd O Cd O Cd O Cd O Cd O Cd O Cd O Cd O Cd O Cd O Cd O Cd O Cd O", "substrate_atoms": 56, "positions_from_the_learned_potential_A": [[0.82, 9.71, 7.6], [2.46, 2.83, 8.2], [0.82, 7.48, 8.34], [0.82, 4.0, 8.71], [2.46, 0.72, 8.58], [2.45, 5.59, 8.8], [2.46, 8.48, 9.81], [0.82, 1.16, 10.19], [0.82, 4.18, 10.81], [0.82, 9.05, 11.18], [2.46, 5.62, 11.18], [2.46, 2.37, 11.65], [0.82, 6.92, 11.82], [2.46, 9.59, 12.46], [2.46, 4.69, 13.17], [0.82, 2.03, 13.75], [2.46, 7.31, 13.92], [2.46, 0.69, 14.39], [0.82, 4.12, 14.45], [0.82, 9.04, 14.81], [0.82, 6.11, 15.43], [2.46, 3.72, 15.92], [2.46, 0.79, 16.54], [2.46, 5.71, 16.9], [0.82, 9.14, 16.96], [0.82, 2.51, 17.43], [2.46, 7.8, 17.6], [0.82, 5.13, 18.18], [0.82, 0.22, 18.93], [2.46, 2.88, 19.51], [0.82, 7.43, 19.68], [0.82, 4.23, 20.15], [2.46, 0.8, 20.21], [2.46, 5.71, 20.57], [2.46, 8.64, 21.19], [0.82, 1.19, 21.67], [0.82, 4.12, 22.29], [0.82, 9.03, 22.66], [2.46, 5.6, 22.71], [2.46, 2.4, 23.19], [0.82, 6.95, 23.36], [2.46, 9.61, 23.94], [2.43, 4.65, 24.61], [0.82, 2.0, 25.29], [2.46, 7.38, 25.43], [2.49, 0.71, 25.99], [0.78, 4.12, 25.88], [0.86, 9.12, 26.41], [0.78, 6.1, 26.79], [2.41, 3.67, 27.28], [2.53, 0.78, 28.27], [2.29, 5.71, 28.3], [0.92, 9.09, 28.61], [0.87, 2.61, 28.81], [2.55, 7.75, 28.91], [0.6, 4.92, 29.39], [1.34, 6.12, 52.88], [2.97, 7.76, 52.88], [2.97, 7.76, 50.52], [1.34, 6.12, 50.51], [1.34, 6.12, 48.15], [2.97, 7.76, 48.15], [2.97, 7.76, 45.75], [1.34, 6.12, 45.75], [1.34, 6.12, 43.36], [2.97, 7.76, 43.36], [2.97, 7.76, 40.96], [1.34, 6.12, 40.96], [1.34, 6.12, 38.56], [2.97, 7.76, 38.56], [2.97, 7.76, 36.16], [1.34, 6.12, 36.16], [1.35, 6.14, 33.85], [2.97, 7.86, 33.77], [2.99, 7.67, 31.27], [1.43, 6.2, 31.68], [1.34, 2.85, 52.88], [2.97, 4.48, 52.88], [2.97, 4.48, 50.52], [1.34, 2.85, 50.51], [1.34, 2.85, 48.15], [2.97, 4.49, 48.15], [2.97, 4.49, 45.75], [1.34, 2.85, 45.75], [1.34, 2.85, 43.36], [2.97, 4.49, 43.36], [2.97, 4.49, 40.96], [1.34, 2.85, 40.96], [1.34, 2.85, 38.56], [2.97, 4.49, 38.56], [2.97, 4.49, 36.16], [1.34, 2.85, 36.16], [1.34, 2.85, 33.74], [2.99, 4.43, 33.79], [3.02, 4.56, 31.42], [1.38, 2.76, 31.3], [1.34, 9.4, 52.88], [2.97, 1.21, 52.88], [2.97, 1.21, 50.52], [1.34, 9.4, 50.51], [1.34, 9.4, 48.15], [2.97, 1.21, 48.15], [2.97, 1.21, 45.75], [1.34, 9.4, 45.75], [1.34, 9.4, 43.36], [2.97, 1.21, 43.36], [2.97, 1.21, 40.96], [1.34, 9.4, 40.96], [1.34, 9.4, 38.56], [2.97, 1.21, 38.56], [2.97, 1.21, 36.16], [1.34, 9.4, 36.16], [1.32, 9.38, 33.83], [2.96, 1.16, 33.73], [2.82, 1.11, 31.43], [1.04, 9.46, 30.82]], "relaxed_positions_A": [[0.82, 9.71, 7.6], [2.46, 2.83, 8.2], [0.82, 7.48, 8.34], [0.82, 4.0, 8.71], [2.46, 0.72, 8.58], [2.45, 5.59, 8.8], [2.46, 8.48, 9.81], [0.82, 1.16, 10.19], [0.82, 4.18, 10.81], [0.82, 9.05, 11.18], [2.46, 5.62, 11.18], [2.46, 2.37, 11.65], [0.82, 6.92, 11.82], [2.46, 9.59, 12.46], [2.46, 4.69, 13.17], [0.82, 2.03, 13.75], [2.46, 7.31, 13.92], [2.46, 0.69, 14.39], [0.82, 4.12, 14.45], [0.82, 9.04, 14.81], [0.82, 6.11, 15.43], [2.46, 3.72, 15.92], [2.46, 0.79, 16.54], [2.46, 5.71, 16.9], [0.82, 9.14, 16.96], [0.82, 2.51, 17.43], [2.46, 7.8, 17.6], [0.82, 5.13, 18.18], [0.82, 0.22, 18.93], [2.46, 2.88, 19.51], [0.82, 7.43, 19.68], [0.82, 4.23, 20.15], [2.46, 0.8, 20.21], [2.46, 5.71, 20.57], [2.46, 8.64, 21.19], [0.82, 1.19, 21.67], [0.82, 4.12, 22.29], [0.82, 9.03, 22.66], [2.46, 5.6, 22.71], [2.46, 2.4, 23.19], [0.82, 6.95, 23.36], [2.46, 9.61, 23.94], [2.44, 4.66, 24.62], [0.83, 2.0, 25.29], [2.46, 7.37, 25.41], [2.49, 0.7, 25.97], [0.79, 4.13, 25.88], [0.86, 9.12, 26.42], [0.78, 6.11, 26.81], [2.42, 3.67, 27.28], [2.54, 0.78, 28.28], [2.31, 5.72, 28.3], [0.92, 9.09, 28.6], [0.87, 2.61, 28.8], [2.55, 7.75, 28.94], [0.62, 4.92, 29.4], [1.32, 6.11, 52.88], [2.96, 7.75, 52.88], [2.96, 7.75, 50.52], [1.32, 6.11, 50.51], [1.32, 6.11, 48.15], [2.96, 7.75, 48.15], [2.96, 7.75, 45.75], [1.32, 6.11, 45.75], [1.32, 6.11, 43.35], [2.96, 7.75, 43.35], [2.96, 7.75, 40.96], [1.32, 6.11, 40.96], [1.32, 6.11, 38.56], [2.96, 7.75, 38.56], [2.96, 7.75, 36.16], [1.32, 6.11, 36.16], [1.33, 6.13, 33.86], [2.96, 7.85, 33.8], [2.97, 7.66, 31.26], [1.41, 6.2, 31.7], [1.32, 2.84, 52.88], [2.96, 4.47, 52.88], [2.96, 4.47, 50.52], [1.32, 2.84, 50.51], [1.32, 2.84, 48.15], [2.96, 4.48, 48.15], [2.96, 4.48, 45.75], [1.32, 2.84, 45.75], [1.32, 2.84, 43.35], [2.96, 4.48, 43.35], [2.96, 4.48, 40.96], [1.32, 2.84, 40.96], [1.32, 2.84, 38.56], [2.96, 4.48, 38.56], [2.96, 4.48, 36.16], [1.32, 2.84, 36.16], [1.32, 2.84, 33.73], [2.98, 4.42, 33.8], [3.0, 4.56, 31.41], [1.38, 2.75, 31.31], [1.32, 9.39, 52.88], [2.96, 1.2, 52.88], [2.96, 1.2, 50.52], [1.32, 9.39, 50.51], [1.32, 9.39, 48.15], [2.96, 1.2, 48.15], [2.96, 1.2, 45.75], [1.32, 9.39, 45.75], [1.32, 9.39, 43.35], [2.96, 1.2, 43.35], [2.96, 1.2, 40.96], [1.32, 9.39, 40.96], [1.32, 9.39, 38.56], [2.96, 1.2, 38.56], [2.96, 1.2, 36.16], [1.32, 9.39, 36.16], [1.31, 9.37, 33.82], [2.94, 1.16, 33.73], [2.81, 1.09, 31.42], [1.04, 9.45, 30.85]], "largest_force_eV_per_A": 0.009}, "notes_on_the_results": {"warnings": ["r²SCAN all but closes CdO's gap, so its edges are less sure."]}, "run_times": ["structure search with the learned potential PET-MAD and D3 (116 atoms): 195 s on 16 vCPUs (Intel Xeon).", "r²SCAN+rVV10 potentials and edges of a bulk crystal in our DFT code, 2 runs (2 to 28 atoms): 6 to 10 s each on 16 vCPUs (AMD EPYC).", "HSE06 band edges of a bulk crystal in our DFT code (28 atoms): 8 s on 60 vCPUs (AMD EPYC).", "HSE06 band edges of a bulk crystal in our DFT code (2 atoms): 5 s on 16 vCPUs (AMD EPYC).", "r²SCAN+rVV10 relaxation of a slab in our DFT code, 3 runs (56 to 116 atoms): 72 to 787 s each on 16 vCPUs (Intel Xeon).", "r²SCAN+rVV10 single point of a slab in our DFT code, 3 runs (56 to 116 atoms): 37 to 262 s each on 16 vCPUs (Intel Xeon)."]}